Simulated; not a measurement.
{"formula": "Na6Be2O5", "space_group": "P4_2/mnm", "property": "band gap", "method": {"name": "HSE06, without phonons or spin–orbit coupling, but for the values that name the coupling", "program": "dft", "known_error": "In our tests on 150 semiconductors to which it gave 1 to 4 eV, HSE06 missed the measured gap by 0.3 eV on average, and was up to about 1 eV too narrow in ionic ones."}, "notes": ["HSE06's band edges were sought on its k-mesh, at points where the ground state's bands lie at or near their edges, and where its own levels pointed to a narrower gap. So a place that symmetry doesn't fix is usually taken from those bands, and is only rough.", "Coordinates of k are in the reciprocal axes of the conventional cell."], "values": {"band_gap_eV": 3.58, "gap_type": "indirect", "valence_top_at": "near k = (0.38, 0.12, 0)", "conduction_bottom_at": "Γ", "least_direct_gap_eV": 3.88, "least_direct_gap_at": "Γ", "band_gap_with_spin_orbit_eV": 3.58}, "structure": {"cell": {"a": 5.629, "c": 10.188}, "sites": [["Na", "4d", 0, 0.5, 0.25], ["Na", "4e", 0, 0, 0.2205], ["Na", "4f", 0.3377, 0.3377, 0], ["Be", "4g", 0.1957, 0.8043, 0], ["O", "2a", 0, 0, 0], ["O", "8j", 0.2101, 0.2101, 0.3677]], "relaxed_in": "r²SCAN", "starting_structure": "a guess, made by putting other elements into another crystal's structure, and relaxing or resizing it with learned potentials"}, "ground_state": {"method": "r²SCAN", "program": "dft", "energy_above_hull_meV_per_atom": 0, "band_gap_eV": 2.6, "magnetic_order": "none"}, "notes_on_the_results": {"notes": ["Spin–orbit coupling doesn't change the gap in r²SCAN on this structure, and so is taken not to change HSE06's."]}, "run_times": {"this_property": ["HSE06 single point with band energies (26 atoms, 32 k-points, bands at 2 k-points): 27 s on 16 vCPUs (Intel Xeon).", "r²SCAN+SOC single point with band energies (26 atoms, 36 k-points, with a search for the band edges over many further k-points): 12 s on 16 vCPUs (Intel Xeon).", "Together these used 10 vCPU-minutes.", "Of these, the runs added for a study of the band edges with spin–orbit coupling (methods run: r²SCAN+SOC) used 3.2 vCPU-minutes.", "A calculation may also rest on runs that weren't added for it."]}}